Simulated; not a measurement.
{"formula": "RbCa2IO6", "space_group": "Pnnm", "property": "Bader charges", "method": {"name": "r²SCAN, with Bader's analysis of the density", "program": "our DFT code", "known_error": "In our tests on over 100 crystals, our DFT code's and VASP's mean charges of an element differed by 0.01 e in the median, and by about 0.3 e at most, in perchlorates, where our DFT code's match a calculation with all the electrons."}, "notes": ["A Bader charge is not an oxidation state: in a salt it's usually smaller, and in an alloy it also counts how the atoms share the space.", "Our own script averages the atoms' charges, and gives any maximum of the density on a bond between two like atoms of a non-metal or metalloid to those atoms.", "The values leave out spin–orbit coupling.", "The remaining notes are on the crystal's structure and ground state.", "The gap in r²SCAN is typically 20 to 30% too narrow, by our tests."], "structure": {"cell": {"a": 5.677, "b": 6.231, "c": 8.474}, "sites": [["Rb", "2a", 0, 0, 0], ["Ca", "4f", 0, 0.5, 0.2167], ["I", "2b", 0, 0, 0.5], ["O", "4g", 0.212, 0.3581, 0], ["O", "8h", 0.1254, 0.1836, 0.3417]], "relaxed_in": "r²SCAN", "starting_structure": "a guess, made by putting other elements into another crystal's structure, and relaxing or resizing it with learned potentials"}, "values": {"mean_charges_e": {"Rb": 0.85, "Ca": 1.63, "I": 3.64, "O": -1.29}, "mean_basin_volumes_Å3": {"Rb": 23.8, "Ca": 12.8, "I": 8.4, "O": 15.4}}, "ground_state": {"method": "r²SCAN", "program": "our DFT code", "energy_above_hull_meV_per_atom": 0, "magnetic_order": "none"}, "run_times": {"this_property": ["Our DFT code, r²SCAN single point with Bader charges (20 atoms, 144 k-points): 25 s on 4 vCPUs (Intel Xeon)."]}}